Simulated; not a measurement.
{"solid": "HfCl4", "about": "A crystal that was calculated as a possible film or rival in conductors' atomic layer deposition. It may be unstable, or no solid at these temperatures. It was relaxed from a database's structure, with no shaking. No other forms were searched, so this needn't be the lowest or the usual one.", "method": "Plane-wave PAW DFT, with no Hubbard U or spin–orbit coupling. rev-vdW-DF2 made the structures, and the other functionals are single points on those. Each energy had a search for lower electronic states, and is extrapolated to no smearing. optB88-vdW is close kin to rev-vdW-DF2, so their agreement shows little, and RPBE has no dispersion, which leaves layered and molecular crystals strained or unbound. Every functional's thermal terms come from rev-vdW-DF2's harmonic phonons (by phonopy), at a fixed volume, with no electronic, magnetic or configurational entropy. Melting, sublimation and other changes of phase are ignored.", "lab_check": "This sort of solid hasn't been checked against measurements here.", "formation_in_eV_an_atom": {"from": "solid Hf and Cl₂ as an ideal gas at 1 bar", "static_energy": {"rev-vdW-DF2": -1.99, "r²SCAN+rVV10": -2.166, "optB88-vdW": -2.077, "RPBE": -1.768}, "agreement_on_that": "The methods agree on the sign, and range over 0.40 eV an atom, or 20% of their mean.", "enthalpy_at_298_K": {"rev-vdW-DF2": -1.974, "r²SCAN+rVV10": -2.151, "optB88-vdW": -2.062, "RPBE": -1.753}, "free_energy_at_200_°C": {"rev-vdW-DF2": -1.678, "r²SCAN+rVV10": -1.855, "optB88-vdW": -1.766, "RPBE": -1.457}, "free_energy_at_300_°C": {"rev-vdW-DF2": -1.618, "r²SCAN+rVV10": -1.795, "optB88-vdW": -1.706, "RPBE": -1.397}, "free_energy_at_400_°C": {"rev-vdW-DF2": -1.559, "r²SCAN+rVV10": -1.735, "optB88-vdW": -1.647, "RPBE": -1.338}}, "in_rev-vdW-DF2": {"space_group": "P2/c (13)", "volume_in_Å³_an_atom": 27.53, "shortest_distances_in_Å": {"Cl–Cl": 3.314, "Cl–Hf": 2.316}, "structure": {"cell": {"a_Å": 6.325, "b_Å": 7.413, "c_Å": 6.195, "alpha": 90.0, "beta": 108.624, "gamma": 90.0}, "fractional_positions": "Hf 0.5000 0.6639 0.7500; Hf 0.5000 0.3361 0.2500; Cl 0.2721 0.3919 0.5043; Cl 0.7279 0.3919 0.9957; Cl 0.2450 0.1365 0.0191; Cl 0.7550 0.1365 0.4809; Cl 0.7550 0.8635 0.9809; Cl 0.2450 0.8635 0.5191; Cl 0.2721 0.6081 0.0043; Cl 0.7279 0.6081 0.4957"}, "phonons": {"atoms_in_the_supercell": 30, "highest_in_cm⁻¹_with_no_LO–TO_splitting": 381, "zero_point_energy_in_eV_an_atom": 0.031, "entropy_at_298_K_in_J/K_a_mole_of_formula_units": 187.1}}, "Kohn–Sham_gap_in_eV_on_the_k-mesh,_which_can_miss_the_band_edges_or_a_crossing": {"rev-vdW-DF2": 3.88, "r²SCAN+rVV10": 4.34, "optB88-vdW": 3.9, "RPBE": 4.03}, "doubts": ["Some of these results are doubtful; see the notes after them."], "notes_on_the_results": {"doubts": ["3.0% of its modes are imaginary, down to 56i cm⁻¹, so either this structure would distort or the supercell or its k-mesh is too small. They count as 50 cm⁻¹, which makes its entropy doubtful."]}, "run_times": ["rev-vdW-DF2 relaxation of a crystal (10 atoms): 19 s on 16 vCPUs (AMD EPYC).", "rev-vdW-DF2 single point, with a search for lower electronic states (10 atoms): 15 s on 16 vCPUs (AMD EPYC).", "r²SCAN+rVV10 single point, with a search for lower electronic states (10 atoms): 17 s on 16 vCPUs (AMD EPYC).", "optB88-vdW single point, with a search for lower electronic states (10 atoms): 14 s on 16 vCPUs (AMD EPYC).", "RPBE single point, with a search for lower electronic states (10 atoms): 10 s on 16 vCPUs (AMD EPYC).", "rev-vdW-DF2 forces for phonopy's finite displacements, in the DFT code (30 atoms): 280 s on 16 vCPUs (AMD EPYC)."]}